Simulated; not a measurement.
{"material": "I4/mcm CuAl₂(110) on F-43m GaSb(110)", "family": "metals on semiconductors and insulators", "design": {"substrate": "GaSb", "film": "CuAl2", "fit": 1}, "method": "One abrupt interface between two stoichiometric slabs in vacuum, at 0 K, with the film strained to the substrate. Indices are on the axes of each space group's standard setting. Each crystal was relaxed beforehand in r²SCAN+rVV10 in VASP. The learned potential PET-MAD ranked its faces and endings, and with D3 chose the arrangement, and but for magnetic metals and some other magnets set the film's thinning and inner displacements and each slab's far face, which DFT holds as they are. r²SCAN+rVV10 in our DFT code (PAW, 480 eV, dipole correction) relaxed up to 6 Å on each side of the interface, and the same atoms of each slab alone, for up to three pairs of endings. The values are those of the pair with the highest work of separation less the cost of its two cuts, which is the potential's less what the bare slabs gain in DFT. Band edges are those of the unstrained bulk crystals in HSE06, plus any spin–orbit shift from r²SCAN in VASP, lined up by the atoms' potentials in each slab's middle, and followed to the interface along any field there.", "check_against_measurements": {"summary": "The barriers were compared with published measurements on 249 pairs, whatever face was measured and with a pair's two barriers related by its measured gap, and were 0.45 eV off for electrons and 0.53 for holes (root mean square), with the largest misses on wide gaps. Their differences between two substrates under one metal beat predicting none, though for electrons only narrowly without the gaps of over 5 eV, but those between two metals on one substrate didn't: they were 0.44 eV off against 0.38, though 70% of those measured at 0.2 eV or more had the right sign. The works were compared with those of 62 pairs, mostly from liquid drops on ceramics or glass and then raised by 28% (the median by which the solid metals' calculated surface energies exceed their liquids' measured surface tensions), and were 0.76 J/m² too high on average, most of all on nitrides, SiC and diamond, and their differences were worse than predicting none (1.04 against 0.54 J/m²). The dipole is unchecked. Where two metals' barriers were calculated to differ by 0.65 eV or more, the measured difference was typically a third of that, so a ranking of metals is the calculation's, and may not hold in real contacts. The 25 electron barriers that were calculated at 0.6 eV or less, with 1.5 eV or more for holes, were 0.5 eV too low on average. About a fifth of the library was added after this comparison: most of its magnets, ordered alloys and semimetals, every crystal of over 24 atoms, and those with Pr, Nd or a noble gas. Eleven electron barriers with those metals, seven of them Cr's, were then 0.77 eV off, or 0.43 without Cr on BN, which was 2.2 eV too low. Three more were stopped unfinished.", "properties": {"electron barrier": {"bar": "missed, with an error in a change of substrate of 0.63 eV, against a bar of 0.40 and 1.31 for predicting no change", "least_change_taken_as_resolved": "0.65 eV"}, "hole barrier": {"bar": "missed, with an error in a change of substrate of 0.80 eV, against a bar of 0.40 and 1.71 for predicting no change", "least_change_taken_as_resolved": "0.8 eV"}}, "failed": {"a barrier's change between two metals on one substrate": "an error of 0.44 eV, against a bar of 0.40 and 0.38 for predicting no change", "work of separation": "an error in a change of 1.04 J/m², against a bar of 0.45 and 0.54 for predicting no change"}}, "known_limit": "Against measurements of liquid metals on crystals with a gap, this method's works of separation did worse than predicting no change. They are those of ideal, clean faces, and can be many times the measured ones, above all on diamond, SiC and nitrides. Our DFT code often warns that a k-mesh, which is shifted off Γ, lacks the crystal's symmetry. For 107 bulk crystals with that warning, the HSE06 gaps were within 0.1 eV of VASP's. Its effect on the slabs is untested.", "warnings": ["Nothing tests how far the two crystals would react in time, or whether this interface could be grown. Other faces, endings or oxygen contents can give very different values."], "substrate": {"formula": "GaSb", "space_group": "F-43m", "lattice_lengths_A": [6.11, 6.11, 6.11], "face": "(110)", "cells_in_the_ending": 1, "outer_planes_before_relaxing": "GaSb, GaSb at 2.2 Å", "on_the_relaxed_bare_face": "each element's outermost atom lies at a depth of 0.0 Å for Sb and 0.8 Å for Ga", "hse06_gap_eV": 0.61, "r2scan_rvv10_gap_without_spin_orbit_coupling_eV": 0.49, "spin_orbit_coupling_included": true, "bare_ionisation_energy_eV": 4.56, "bare_electron_affinity_eV": 3.95}, "film": {"formula": "CuAl2", "space_group": "I4/mcm", "lattice_lengths_A": [5.99, 5.99, 4.791], "face": "(110)", "cells_in_the_ending": 1, "outer_planes_before_relaxing": "Al₂, Al at 1.3 Å, Cu₂ at 2.1 Å, Al at 2.9 Å", "on_the_relaxed_bare_face": "each element's outermost atom lies at a depth of 0.0 Å for Al and 2.1 Å for Cu", "note": "The lattice lengths are the unstrained crystal's, and the bare levels the strained film's.", "bare_work_function_eV": 4.58}, "fit": "5 cells of CuAl₂(110) on 4 of GaSb(110), with [1-10] along [1-10], in 105.6 Å² and 178 atoms; the film is strained by +2.0% and +2.0% in the plane and −1.5% along its normal", "values": {"electron_barrier_eV": 0.36, "hole_barrier_eV": 0.26, "work_of_separation_J_per_m2": 1.03, "shortest_distance_across_A": 2.62, "interface_dipole_eV": 0.28}, "standard_errors": {"work_of_separation_J_per_m2": 0.01, "electron_barrier_eV": 0.04, "hole_barrier_eV": 0.04, "interface_dipole_eV": 0.08, "shortest_distance_across_A": 0.06}, "definitions": {"electron_barrier_eV": "The substrate's conduction edge less the Fermi level.", "hole_barrier_eV": "The Fermi level less the substrate's valence edge.", "work_of_separation_J_per_m2": "The energy to part the interface into two relaxed slabs, with the film still strained.", "shortest_distance_across_A": "The shortest distance between an atom of the substrate and one of the film.", "interface_dipole_eV": "How far joining raises the film's levels against the substrate's, from where a common vacuum level puts them.", "standard_errors": "Rough allowances for tied endings, a field in a slab, charge in r²SCAN's bands or a semimetal's gap on the k-mesh. They aren't statistical, and leave out the method's own error."}, "search": ["the learned potential PET-MAD, with D3's dispersion, relaxed 32 placings of 2 pairs of endings, and has a work of separation of 1.17 J/m² for this one", "GaSb ends, before relaxing and in one cell of its face, in GaSb, GaSb at 2.2 Å", "CuAl₂ ends, before relaxing and in one cell of its face, in Al₂, Al at 1.3 Å, Cu₂ at 2.1 Å, Al at 2.9 Å"], "other_endings": ["in the same DFT with CuAl₂ ending in Al, Cu₂ at 0.8 Å, Al at 1.5 Å, Al₂ at 2.9 Å, which ranks 0.02 J/m² behind: electron barrier 0.43 eV, hole barrier 0.18 eV, dipole +0.11 eV and work of separation 1.00 J/m², with a bare work function of 4.49 eV for CuAl₂ and Cu–Ga nearest across (its joined cell's furthest atom, of Al, moved 0.48 Å)", "another pair of endings ties with the first, in this ranking or in the potential's alone, so its values could have come first"], "bonding": "shortest distance across 2.62 Å (Al–Ga, the film's atom first); contacts within 1.17 times their covalent radii and 0.7 Å of both atoms' shortest: Al–Ga 7.6 per nm² at 2.62–2.81 Å, Al–Sb 7.6 per nm² at 2.64–3.01 Å", "structure": {"cell_A": [[-8.64, 0.0, 0.0], [-4.32, -12.219, 0.0], [0.0, 0.0, 48.0]], "symbols": "Ga Sb Ga Sb Ga Sb Ga Sb Ga Sb Ga Sb Ga Sb Ga Sb Ga Sb Ga Sb Ga Sb Ga Sb Ga Sb Ga Sb Ga Sb Ga Sb Ga Sb Ga Sb Ga Sb Ga Sb Ga Sb Ga Sb Ga Sb Ga Sb Ga Sb Ga Sb Ga Sb Ga Sb Ga Sb Ga Sb Ga Sb Ga Sb Ga Sb Ga Sb Ga Sb Ga Sb Ga Sb Ga Sb Ga Sb Ga Sb Ga Sb Ga Sb Ga Sb Ga Sb Al Cu Cu Al Al Al Al Cu Cu Al Al Al Al Cu Cu Al Al Al Al Cu Cu Al Al Al Al Cu Cu Al Al Al Al Cu Cu Al Al Al Al Cu Cu Al Al Al Al Cu Cu Al Al Al Al Cu Cu Al Al Al Al Cu Cu Al Al Al Al Cu Cu Al Al Al Al Cu Cu Al Al Al Al Cu Cu Al Al Al Al Cu Cu Al Al Al Al Cu Cu Al Al Al", "substrate_atoms": 88, "positions_from_the_learned_potential_A": [[-4.33, -5.65, 7.45], [-6.49, -4.37, 6.67], [-6.48, -3.08, 9.01], [-4.32, -1.54, 9.13], [-8.64, -6.1, 11.28], [-6.48, -4.56, 11.24], [-6.48, -3.05, 13.42], [-8.64, -1.53, 13.42], [-8.64, -6.11, 15.58], [-6.48, -4.58, 15.58], [-6.48, -3.05, 17.74], [-8.64, -1.53, 17.74], [-8.64, -6.11, 19.9], [-6.48, -4.58, 19.9], [-6.48, -3.05, 22.06], [-8.64, -1.53, 22.06], [-8.64, -6.11, 24.23], [-6.47, -4.6, 24.19], [-6.44, -3.02, 26.28], [-8.65, -1.57, 26.4], [-8.65, -5.98, 28.42], [-6.33, -4.69, 28.32], [-8.65, -5.65, 7.45], [-2.17, -4.37, 6.67], [-2.16, -3.08, 9.01], [-8.64, -1.54, 9.13], [-4.32, -6.1, 11.28], [-2.16, -4.56, 11.24], [-2.16, -3.05, 13.42], [-4.32, -1.53, 13.42], [-4.32, -6.11, 15.58], [-2.16, -4.58, 15.58], [-2.16, -3.05, 17.74], [-4.32, -1.53, 17.74], [-4.32, -6.11, 19.9], [-2.16, -4.58, 19.9], [-2.16, -3.05, 22.06], [-4.32, -1.53, 22.06], [-4.32, -6.14, 24.27], [-2.17, -4.6, 24.19], [-2.21, -3.02, 26.28], [-4.33, -1.47, 26.49], [-4.33, -6.53, 29.04], [-2.33, -4.69, 28.32], [-4.33, -11.76, 7.45], [-6.49, -10.48, 6.67], [-6.48, -9.19, 9.01], [-4.32, -7.65, 9.13], [-8.64, -12.2, 11.28], [-6.48, -10.67, 11.24], [-6.48, -9.16, 13.42], [-8.64, -7.64, 13.42], [-4.32, 0.0, 15.58], [-6.48, -10.69, 15.58], [-6.48, -9.16, 17.74], [-8.64, -7.64, 17.74], [-4.32, 0.0, 19.9], [-6.48, -10.69, 19.9], [-6.48, -9.16, 22.06], [-8.64, -7.64, 22.06], [-4.32, -0.02, 24.25], [-6.49, -10.72, 24.2], [-6.46, -9.13, 26.29], [-8.65, -7.66, 26.39], [-4.32, -0.22, 28.94], [-6.38, -10.66, 28.44], [-8.65, -11.76, 7.45], [-10.81, -10.48, 6.67], [-10.8, -9.19, 9.01], [-8.64, -7.65, 9.13], [-4.32, -12.2, 11.28], [-10.8, -10.67, 11.24], [-10.8, -9.16, 13.42], [-4.32, -7.64, 13.42], [0.0, 0.0, 15.58], [-10.8, -10.69, 15.58], [-10.8, -9.16, 17.74], [-4.32, -7.64, 17.74], [0.0, 0.0, 19.9], [-10.8, -10.69, 19.9], [-10.8, -9.16, 22.06], [-4.32, -7.64, 22.06], [-8.65, -0.02, 24.24], [-10.8, -10.72, 24.2], [-10.83, -9.13, 26.29], [-4.33, -7.62, 26.5], [-8.64, -0.16, 28.64], [-10.9, -10.67, 28.44], [-8.65, -1.21, 41.33], [-2.17, -2.44, 40.95], [-6.49, -12.21, 40.95], [-8.65, -3.66, 40.28], [-1.41, -1.21, 38.87], [-7.27, -1.21, 38.87], [-8.65, -3.65, 37.53], [-6.49, -12.2, 36.82], [-2.17, -2.43, 36.82], [-8.65, -1.21, 36.09], [-1.39, -3.68, 34.73], [-7.28, -3.68, 34.73], [-8.65, -1.24, 33.4], [-2.2, -2.44, 32.68], [-6.49, -12.22, 32.7], [-8.65, -3.64, 32.01], [-1.41, -1.2, 30.68], [-7.28, -1.22, 30.69], [-8.65, -10.99, 41.33], [-10.81, -12.21, 40.95], [-10.81, -9.77, 40.95], [-4.33, -1.21, 40.28], [-10.05, -10.99, 38.87], [-7.27, -10.99, 38.87], [-4.33, -1.21, 37.53], [-10.81, -9.76, 36.82], [-10.81, -12.21, 36.82], [-8.65, -10.98, 36.09], [-5.69, -1.23, 34.76], [-2.98, -1.22, 34.76], [-8.65, -11.08, 33.48], [-6.49, -0.0, 32.69], [-10.85, -9.74, 32.75], [-4.34, -1.2, 31.59], [-9.93, -10.91, 30.87], [-7.37, -10.91, 30.87], [-4.33, -8.54, 41.33], [-6.49, -9.77, 40.95], [-6.49, -7.32, 40.95], [-4.33, -10.99, 40.28], [-5.73, -8.54, 38.87], [-11.59, -8.54, 38.87], [-4.33, -10.98, 37.53], [-6.49, -7.32, 36.82], [-6.49, -9.76, 36.82], [-4.33, -8.54, 36.09], [-5.7, -11.0, 34.78], [-11.6, -11.0, 34.78], [-4.33, -8.41, 33.4], [-6.45, -9.74, 32.76], [-6.46, -7.33, 32.63], [-4.33, -10.95, 32.16], [-5.67, -8.65, 30.53], [-11.63, -8.65, 30.54], [-8.65, -6.1, 41.33], [-10.81, -7.32, 40.95], [-2.17, -4.88, 40.95], [-8.65, -8.54, 40.28], [-10.05, -6.1, 38.87], [-7.27, -6.1, 38.87], [-8.65, -8.54, 37.53], [-2.17, -4.87, 36.82], [-10.81, -7.32, 36.82], [-8.65, -6.1, 36.09], [-10.02, -8.52, 34.76], [-7.29, -8.52, 34.76], [-8.65, -6.11, 33.37], [-10.84, -7.33, 32.63], [-2.17, -4.89, 32.58], [-8.65, -8.62, 32.06], [-10.03, -6.28, 30.62], [-7.29, -6.29, 30.62], [-4.33, -3.66, 41.33], [-6.49, -4.88, 40.95], [-6.49, -2.43, 40.95], [-4.33, -6.1, 40.28], [-5.73, -3.66, 38.87], [-2.95, -3.66, 38.87], [-4.33, -6.1, 37.53], [-6.49, -2.43, 36.82], [-6.49, -4.87, 36.82], [-4.33, -3.65, 36.09], [-5.7, -6.08, 34.72], [-2.97, -6.07, 34.72], [-4.33, -3.67, 33.39], [-6.5, -4.89, 32.58], [-6.47, -2.44, 32.69], [-4.33, -6.02, 31.74], [-5.68, -3.54, 30.62], [-2.99, -3.53, 30.61]], "relaxed_positions_A": [[-4.33, -5.65, 7.45], [-6.49, -4.37, 6.67], [-6.48, -3.08, 9.01], [-4.32, -1.54, 9.13], [-8.64, -6.1, 11.28], [-6.48, -4.56, 11.24], [-6.48, -3.05, 13.42], [-8.64, -1.53, 13.42], [-8.64, -6.11, 15.58], [-6.48, -4.58, 15.58], [-6.48, -3.05, 17.74], [-8.64, -1.53, 17.74], [-8.64, -6.11, 19.9], [-6.48, -4.58, 19.9], [-6.48, -3.05, 22.06], [-8.64, -1.53, 22.06], [-8.64, -6.1, 24.22], [-6.47, -4.59, 24.19], [-6.45, -2.97, 26.26], [-8.64, -1.53, 26.39], [-8.65, -6.0, 28.44], [-6.36, -4.64, 28.31], [-8.65, -5.65, 7.45], [-2.17, -4.37, 6.67], [-2.16, -3.08, 9.01], [-8.64, -1.54, 9.13], [-4.32, -6.1, 11.28], [-2.16, -4.56, 11.24], [-2.16, -3.05, 13.42], [-4.32, -1.53, 13.42], [-4.32, -6.11, 15.58], [-2.16, -4.58, 15.58], [-2.16, -3.05, 17.74], [-4.32, -1.53, 17.74], [-4.32, -6.11, 19.9], [-2.16, -4.58, 19.9], [-2.16, -3.05, 22.06], [-4.32, -1.53, 22.06], [-4.32, -6.13, 24.26], [-2.17, -4.59, 24.19], [-2.19, -2.98, 26.25], [-4.31, -1.45, 26.49], [-4.32, -6.47, 28.99], [-2.3, -4.65, 28.3], [-4.33, -11.76, 7.45], [-6.49, -10.48, 6.67], [-6.48, -9.19, 9.01], [-4.32, -7.65, 9.13], [-8.64, -12.2, 11.28], [-6.48, -10.67, 11.24], [-6.48, -9.16, 13.42], [-8.64, -7.64, 13.42], [-4.32, 0.0, 15.58], [-6.48, -10.69, 15.58], [-6.48, -9.16, 17.74], [-8.64, -7.64, 17.74], [-4.32, 0.0, 19.9], [-6.48, -10.69, 19.9], [-6.48, -9.16, 22.06], [-8.64, -7.64, 22.06], [-4.32, -0.01, 24.25], [-6.49, -10.7, 24.2], [-6.47, -9.1, 26.28], [-8.65, -7.64, 26.38], [-4.32, -0.33, 29.01], [-6.39, -10.63, 28.45], [-8.65, -11.76, 7.45], [-10.81, -10.48, 6.67], [-10.8, -9.19, 9.01], [-8.64, -7.65, 9.13], [-4.32, -12.2, 11.28], [-10.8, -10.67, 11.24], [-10.8, -9.16, 13.42], [-4.32, -7.64, 13.42], [0.0, 0.0, 15.58], [-10.8, -10.69, 15.58], [-10.8, -9.16, 17.74], [-4.32, -7.64, 17.74], [0.0, 0.0, 19.9], [-10.8, -10.69, 19.9], [-10.8, -9.16, 22.06], [-4.32, -7.64, 22.06], [-8.64, 0.0, 24.23], [-10.8, -10.7, 24.2], [-10.83, -9.11, 26.29], [-4.33, -7.6, 26.5], [-8.66, -0.15, 28.66], [-10.91, -10.66, 28.45], [-8.65, -1.23, 41.35], [-2.17, -2.45, 40.97], [-6.49, -12.22, 40.97], [-8.65, -3.67, 40.3], [-1.4, -1.23, 38.89], [-7.26, -1.23, 38.89], [-8.64, -3.67, 37.55], [-6.49, -12.22, 36.84], [-2.17, -2.45, 36.84], [-8.65, -1.22, 36.11], [-1.37, -3.71, 34.75], [-7.28, -3.7, 34.76], [-8.66, -1.23, 33.43], [-2.17, -2.47, 32.68], [-6.49, -12.24, 32.71], [-8.64, -3.68, 32.11], [-1.5, -1.21, 30.63], [-7.21, -1.21, 30.66], [-8.65, -11.0, 41.35], [-10.81, -12.23, 40.97], [-10.81, -9.78, 40.97], [-4.32, -1.23, 40.3], [-10.04, -11.0, 38.89], [-7.26, -11.0, 38.89], [-4.32, -1.22, 37.55], [-10.81, -9.78, 36.84], [-10.81, -12.22, 36.84], [-8.65, -11.0, 36.11], [-5.68, -1.25, 34.78], [-2.96, -1.24, 34.77], [-8.65, -11.07, 33.5], [-6.51, -0.02, 32.72], [-10.85, -9.77, 32.78], [-4.34, -1.21, 31.68], [-9.93, -10.96, 30.89], [-7.38, -10.94, 30.88], [-4.33, -8.56, 41.35], [-6.49, -9.78, 40.97], [-6.49, -7.34, 40.97], [-4.32, -11.0, 40.3], [-5.72, -8.56, 38.89], [-11.58, -8.56, 38.89], [-4.32, -11.0, 37.55], [-6.49, -7.33, 36.84], [-6.49, -9.78, 36.84], [-4.33, -8.56, 36.11], [-5.69, -11.01, 34.8], [-11.63, -11.01, 34.81], [-4.33, -8.48, 33.44], [-6.45, -9.77, 32.78], [-6.45, -7.36, 32.66], [-4.33, -10.96, 32.16], [-5.67, -8.68, 30.55], [-11.64, -8.68, 30.55], [-8.65, -6.12, 41.35], [-10.81, -7.34, 40.97], [-2.17, -4.89, 40.97], [-8.65, -8.56, 40.3], [-10.04, -6.12, 38.89], [-7.26, -6.12, 38.89], [-8.64, -8.55, 37.55], [-2.17, -4.89, 36.84], [-10.81, -7.33, 36.84], [-8.65, -6.11, 36.11], [-10.01, -8.55, 34.78], [-7.28, -8.54, 34.78], [-8.65, -6.15, 33.4], [-10.86, -7.36, 32.66], [-2.16, -4.92, 32.58], [-8.66, -8.66, 32.08], [-10.08, -6.34, 30.62], [-7.26, -6.33, 30.64], [-4.33, -3.67, 41.35], [-6.49, -4.89, 40.97], [-6.49, -2.45, 40.97], [-4.32, -6.12, 40.3], [-5.72, -3.67, 38.89], [-2.94, -3.67, 38.89], [-4.32, -6.11, 37.55], [-6.49, -2.44, 36.84], [-6.49, -4.89, 36.84], [-4.33, -3.67, 36.11], [-5.7, -6.09, 34.74], [-2.97, -6.08, 34.74], [-4.33, -3.7, 33.4], [-6.49, -4.92, 32.59], [-6.47, -2.47, 32.69], [-4.33, -6.07, 31.74], [-5.66, -3.55, 30.63], [-3.01, -3.54, 30.62]], "largest_force_eV_per_A": 0.011}, "run_times": ["structure search with the learned potential PET-MAD and D3 (178 atoms): 234 s on 16 vCPUs (Intel Xeon).", "r²SCAN+rVV10 potentials and edges of a bulk crystal in our DFT code (2 atoms): 4 s on 16 vCPUs (AMD EPYC).", "HSE06 band edges of a bulk crystal in our DFT code (2 atoms): 8 s on 16 vCPUs (AMD EPYC).", "r²SCAN+rVV10 relaxation of a slab in our DFT code, 5 runs (88 to 178 atoms): 57 to 576 s each on 16 vCPUs (Intel Xeon).", "r²SCAN+rVV10 single point of a slab in our DFT code, 2 runs (178 atoms): 249 to 348 s each on 60 vCPUs (AMD EPYC, Intel Xeon).", "r²SCAN+rVV10 single point of a slab in our DFT code, 3 runs (88 to 90 atoms): 91 to 226 s each on 16 vCPUs (Intel Xeon)."]}